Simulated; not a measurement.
{"series": "Local modes of an interstitial atom in α-quartz SiO₂", "what_changes": "the atom, with its charge", "about": "These values are gathered from the members' own records, and the series may have further members that aren't given here. A pair of members is compared in the methods that have both. The methods disagree on it if two put it in opposite orders, each by more than any stated margin, and it's otherwise too close to tell if one is within that margin. Signs are counted likewise. A percentage is null where the mean size is within the margin. Agreement between methods doesn't show that they're right.", "quantities": [{"quantity": "the harmonic wavenumber of the highest local vibrational mode of the defect's light atoms and their neighbours, in cm⁻¹", "methods_and_checks": [{"for": ["H_i(+1)", "H_i(-1)"], "about": "Plane-wave PAW DFT in VASP, by finite displacements, in cells of 64 to 224 sites. Each method relaxes the defect itself, on one fixed lattice. A mode counts as local only outside the host's phonon bands, so a defect with none may still vibrate faster than one whose mode lies in a gap between them. Another method's value is for the mode that is highest in r²SCAN, though it may not be that method's own highest. It's r²SCAN's value times their ratio, which may be from a smaller cell or fewer k-points. A small v is a vacancy. For modes of H, r²SCAN passed a check against 43 measured lines, mostly stretches, in Si, Ge, III–V and II–VI compounds and oxides. Taking the anharmonic fundamental where one is given, it was 3.3% off on average and 12% at worst, and its changes between defects in one host were 15% off, with the right sign in all 61 that were over 3%. Ten of those stretches have only a harmonic value, which was 5% too high on average. With the same anharmonic shifts, HSE06 was about 4% off (mostly too high), PBEsol 6% (mostly too low) and RPBE 3%."}, {"for": ["Li_i(+1)", "B_i(+1)", "B_i(+3)", "B_i(-1)", "C_i(-1)", "C_i(-2)", "C_i(0)", "N_i(+1)", "N_i(-1)", "N_i(0)", "O_i(+1)", "O_i(-1)", "O_i(-2)", "O_i(0)", "F_i(-1)", "F_i(0)", "Na_i(+1)", "Si_i(+2)", "Si_i(+4)"], "about": "Plane-wave PAW DFT in VASP, by finite displacements, in cells of 64 to 224 sites. Each method relaxes the defect itself, on one fixed lattice. A mode counts as local only outside the host's phonon bands, so a defect with none may still vibrate faster than one whose mode lies in a gap between them. Another method's value is for the mode that is highest in r²SCAN, though it may not be that method's own highest. It's r²SCAN's value times their ratio, which may be from a smaller cell or fewer k-points. A small v is a vacancy. For modes of heavier atoms, r²SCAN passed a check against 45 measured lines in semiconductors, with none in an oxide. It found no mode for one. Its harmonic values of the rest were 2.0% off on average and 9% at worst, and its changes between defects in one host were 8% off, with the right sign in 269 of the 270 that were over 3%. HSE06 was about 2% off, and PBEsol and RPBE 3 to 4% too low."}], "members": [{"member": "H_i(+1)", "note": "In r²SCAN it lies 160% above the host's phonon bands. The light atom with the largest share is H (94%), which is nearest to O at 1.00 Å. It's sensitive to the cell's size.", "r²SCAN": 3186.0, "PBEsol": 2661.0, "RPBE": 3173.0}, {"member": "H_i(-1)", "note": "In r²SCAN it lies 67% above the host's phonon bands. The light atom with the largest share is H (97%), which is nearest to Si at 1.51 Å.", "r²SCAN": 2044.0, "HSE06": 2055.0, "PBEsol": 1978.0, "RPBE": 2057.0}, {"member": "Li_i(+1)", "note": "In r²SCAN it lies in the gap between the host's phonon bands, from 861 to 1062 cm⁻¹. It's mostly a motion of the atoms about the light ones.", "r²SCAN": 987.0, "HSE06": 999.0, "PBEsol": 964.0, "RPBE": 944.0}, {"member": "B_i(+1)", "note": "In r²SCAN it lies 31% above the host's phonon bands. The light atom with the largest share is B (64%), which is nearest to O at 1.30 Å and O at 1.31 Å. Its form may be metastable in r²SCAN.", "r²SCAN": 1601.0, "HSE06": 1620.0, "PBEsol": 1571.0, "RPBE": 1552.0}, {"member": "B_i(+3)", "note": "In r²SCAN it lies in the gap between the host's phonon bands, from 861 to 1062 cm⁻¹. The light atom with the largest share is B (17%), which is nearest to O at 1.51 Å and O at 1.51 Å.", "r²SCAN": 988.0, "HSE06": 1003.0, "PBEsol": 965.0, "RPBE": 947.0}, {"member": "B_i(-1)", "note": "In r²SCAN it lies 19% above the host's phonon bands. The light atom with the largest share is B (54%), which is nearest to O at 1.31 Å and Si at 1.96 Å.", "r²SCAN": 1462.0, "HSE06": 1497.0, "PBEsol": 1458.0, "RPBE": 1442.0}, {"member": "C_i(-1)", "note": "In r²SCAN it lies 6% above the host's phonon bands. The light atom with the largest share is C (50%), which is nearest to O at 1.34 Å and Si at 1.81 Å.", "r²SCAN": 1300.0, "HSE06": 1362.0, "PBEsol": 1315.0, "RPBE": 1284.0}, {"member": "C_i(-2)", "note": "In r²SCAN no such mode was found."}, {"member": "C_i(0)", "note": "In r²SCAN it lies 35% above the host's phonon bands. The light atom with the largest share is C (56%), which is nearest to O at 1.23 Å and Si at 1.87 Å.", "r²SCAN": 1652.0, "HSE06": 1727.0, "PBEsol": 1640.0, "RPBE": 1622.0}, {"member": "N_i(+1)", "note": "In r²SCAN it lies 30% above the host's phonon bands. The light atom with the largest share is N (52%), which is nearest to O at 1.21 Å and Si at 1.86 Å.", "r²SCAN": 1596.0, "HSE06": 1742.0, "PBEsol": 1556.0, "RPBE": 1534.0}, {"member": "N_i(-1)", "note": "In r²SCAN it lies in the gap between the host's phonon bands, from 861 to 1062 cm⁻¹. The light atom with the largest share is N (52%), which is nearest to O at 1.46 Å and Si at 1.70 Å.", "r²SCAN": 989.0, "HSE06": 1067.0, "PBEsol": 997.0, "RPBE": 959.0}, {"member": "N_i(0)", "note": "In r²SCAN it lies 4% above the host's phonon bands, but so near them that the longest longitudinal optical waves, which the cell lacks, may reach it. The light atom with the largest share is N (53%), which is nearest to O at 1.32 Å and Si at 1.74 Å.", "r²SCAN": 1280.0, "HSE06": 1361.0, "PBEsol": 1282.0, "RPBE": 1252.0}, {"member": "O_i(+1)", "note": "In r²SCAN no such mode was found."}, {"member": "O_i(-1)", "note": "In r²SCAN no such mode was found."}, {"member": "O_i(-2)", "note": "In r²SCAN it lies in the gap between the host's phonon bands, from 861 to 1062 cm⁻¹, but so near them that the longest longitudinal optical waves, which the cell lacks, may reach it. The light atom with the largest share is O (47%), which is nearest to Si at 1.67 Å and Si at 1.75 Å.", "r²SCAN": 897.0, "HSE06": 908.0, "PBEsol": 866.0, "RPBE": 861.0}, {"member": "O_i(0)", "note": "In r²SCAN it lies in the gap between the host's phonon bands, from 861 to 1062 cm⁻¹. The light atom with the largest share is O (31%), which is nearest to O at 1.48 Å and Si at 1.65 Å.", "r²SCAN": 1007.0, "HSE06": 1076.0, "PBEsol": 983.0, "RPBE": 953.0}, {"member": "F_i(-1)", "note": "In r²SCAN no such mode was found."}, {"member": "F_i(0)", "note": "In r²SCAN no such mode was found."}, {"member": "Na_i(+1)", "note": "In r²SCAN no such mode was found."}, {"member": "Si_i(+2)", "note": "In r²SCAN it lies in the gap between the host's phonon bands, from 861 to 1062 cm⁻¹. It's mostly a motion of the atoms about the light ones. The defect's other atoms may have a mode that lies higher, and above the bands.", "r²SCAN": 1028.0, "HSE06": 1041.0, "PBEsol": 995.0, "RPBE": 980.0}, {"member": "Si_i(+4)", "note": "In r²SCAN it lies in the gap between the host's phonon bands, from 861 to 1062 cm⁻¹. It's mostly a motion of the atoms about the light ones. The defect's other atoms may have a mode that lies higher, and above the bands.", "r²SCAN": 935.0, "HSE06": 945.0, "PBEsol": 905.0, "RPBE": 885.0}], "agreement": {"margin": 10.0, "all methods": {"on_each_member's_sign": {"agree": 15, "disagree": 0}, "on_each_pair's_order": {"agree": 94, "disagree": 5, "too_close_to_tell": 6}}, "PBEsol against r²SCAN": {"on_each_member's_sign": {"agree": 15, "disagree": 0}, "on_each_pair's_order": {"agree": 99, "disagree": 1, "too_close_to_tell": 5}, "mean_difference": -54.4, "mean_absolute_difference_as_percent_of_the_mean_size": 4.1, "mean_absolute_difference_in_changes_between_members_as_percent_of_their_mean_size": 14.7}, "RPBE against r²SCAN": {"on_each_member's_sign": {"agree": 15, "disagree": 0}, "on_each_pair's_order": {"agree": 98, "disagree": 0, "too_close_to_tell": 7}, "mean_difference": -33.8, "mean_absolute_difference_as_percent_of_the_mean_size": 2.5, "mean_absolute_difference_in_changes_between_members_as_percent_of_their_mean_size": 3.7}, "HSE06 against r²SCAN": {"on_each_member's_sign": {"agree": 14, "disagree": 0}, "on_each_pair's_order": {"agree": 82, "disagree": 3, "too_close_to_tell": 6}, "mean_difference": 45.5, "mean_absolute_difference_as_percent_of_the_mean_size": 3.6, "mean_absolute_difference_in_changes_between_members_as_percent_of_their_mean_size": 11.1}}}]}